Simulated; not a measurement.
{"property": "local vibrational modes of a defect", "host": "silicon", "formula": "Si", "defect": "a vacancy of Si paired with an interstitial F", "symbol": "v_Si–F_i", "charge": "-1", "space_group_of_the_host": "Fd-3m", "series": ["Local modes of an interstitial F paired with another defect, in silicon", "Local modes of v_Si–F_i in silicon, by charge", "Local modes of v_Si–F_i(-1) across hosts"], "method": "Every value is calculated by DFT, and not measured, in the plane-wave PAW program VASP 6.6.1, and is in the meta-GGA r²SCAN unless it's under another method's name. The cell has 216 sites, on the lattice of r²SCAN in our DFT code, with one mean-value k-point, a cutoff of 500 eV and the PAW files F_GW_new and Si. Its charge has a uniform background, and its forces no correction for that. Each run began with a rough one in PBEsol, from neutral atoms, whose mismatch in charge can set off a BRMIX warning there. The form and spin that it starts from were the lowest at this charge in HSE06, in a search of many sites, shapes and spins in our DFT code, on an earlier build, in which this charge is stable for some Fermi levels. That leaves out states whose carrier spreads into the host's bands. Such a search misses a lower form in about 4% of cases. r²SCAN relaxed that start, and moved the light atom (F#1) by ±0.02 Å along three axes. The other force constants began as the perfect supercell's in r²SCAN, with guessed springs for new bonds. Those that a local mode needs were then calculated, by further moves along it, until at least 95% of it lay along calculated moves. That analysis is by our own code. To compare methods, r²SCAN, the screened hybrid HSE06 and the GGAs PBEsol and RPBE were each set to relax the defect in a cell of 64 sites with one k-point, and to move it there along the highest of those modes, up to three (only the highest of a degenerate set), allowing for a small change in their shape. All keep that one lattice. Each method's own would change its values. There is no dispersion term, spin–orbit coupling, temperature or zero-point expansion of the lattice.", "lab_check": "For modes of heavier atoms, r²SCAN passed a check against 45 measured lines in semiconductors, with none in an oxide. It found no mode for one. Its harmonic values of the rest were 2.0% off on average and 9% at worst, and its changes between defects in one host were 8% off, with the right sign in 269 of the 270 that were over 3%. HSE06 was about 2% off, and PBEsol and RPBE 3 to 4% too low. Over both H and heavier atoms, 45 isotope shifts were 4.6% off. Most of the measured lines were read in abstracts, reviews and tables, and no mode in a gap of the host's bands was among them.", "known_error": "In four defects in silicon, a 2×2×2 k-mesh changed the local modes in this cell by at most 1.3%. But it changed the two of H beside Pt by 6% and 25%, and H beside Ag didn't converge on it, so a defect with a deep level and a soft bond can be much further off. Harder PAW files at 950 eV changed 115 defects' modes by 0.5% on average and 7% at most. Moving every atom changed three defects' by at most 0.2%. A mode near a band's edge can count as local in one cell and not in another, and one can be missed if it's weakly localised, above all in a gap, or if it lies mostly on a displaced neighbour. Under 1,000 cm⁻¹ HSE06's values, which come from its forces, are now and then rough. ", "definitions": "A local mode here lies outside the perfect crystal's phonon bands (over 1% above their top, or in a gap and 2.5% clear of them), and has at least 30% of its kinetic energy on the light atoms and their neighbours. The defect's other atoms may have modes of their own, which are given apart, and only where they were calculated and lie over 2% above the bands. The point group is that of the atoms within about 3 Å of the defect, to 0.05 Å. Modes that it makes degenerate are given as one, at their mean, since the cell's shape and its k-points can split them, and can lower the point group too. Wavenumbers are harmonic unless they're called anharmonic, and are for each element's commonest isotope. Whether a mode shows in infrared absorption or Raman scattering isn't calculated. A light atom's force constants and own wavenumbers are with every other atom held, along its three principal axes, and aren't lines of a spectrum. Its quartiles are those of the wavenumbers among which its kinetic energy along that axis is shared once all atoms move. Inside the host's bands these are rough, since they rest mostly on the perfect crystal's force constants, and are no sharp lines. A small v is a vacancy.", "notes": ["In the search another spin lay within about 0.1 eV, so its spin is undecided."], "structure_in_r²SCAN": {"shape": "One F lies between the sites, with 1 Si at 1.63 Å. A 4-fold site of Si is empty, 1.03 Å from the F.", "point_group": "Cs", "atoms_Å": {"F#1": "0.000 0.000 0.000", "Si#2": "0.820 0.982 1.003", "Si#3": "0.600 -1.944 -1.905", "Si#4": "-2.082 -1.825 0.713"}, "largest_force_left_eV/Å": 0.006}, "electrons_in_r²SCAN": {"net_spin_μB": 2, "moments_in_the_atoms'_spheres_μB": {"Si#3": 0.21, "Si#4": 0.16}, "least_gap_within_one_spin_at_the_k_point_eV": 0.54, "energies_of_other_net_spins_above_it_unrelaxed_with_64_sites_and_one_k_point_eV": {"0 μB, with every electron paired (opposed spins weren't tried, and may lie lower)": 0.18, "4 μB": 1.14}}, "top_of_the_host's_phonon_bands_in_r²SCAN": "519 cm⁻¹, from the force constants of a perfect cell of 216 sites.", "local_modes": [{"r²SCAN_wavenumber_cm⁻¹": 783, "degeneracy": 1, "lies": "51% above the host's phonon bands", "motion": "It mainly stretches Si#2–F#1.", "shares_of_its_kinetic_energy": {"F#1": 0.58, "Si#2": 0.41}, "moves_for_a_longest_of_1": {"F#1": "-0.52 -0.60 -0.61", "Si#2": "0.35 0.42 0.43"}, "changes_of_bonds_with_those_moves": {"F#1–Si#2": 1.7}, "direction_of_F#1's_move": "4° from a ⟨111⟩ direction", "isotopes_in_r²SCAN": [{"change": "³⁰Si in place of ²⁸Si at Si#2", "wavenumber_cm⁻¹": 772, "shift_cm⁻¹": -10.9}], "by_method_with_64_sites_and_one_k_point_cm⁻¹": {"r²SCAN": 782, "HSE06": 794, "PBEsol": 719, "RPBE": 723}, "methods'_range_as_%_of_their_mean": 10.0}], "light_atoms_in_r²SCAN": [{"atom": "F#1", "neighbours_Å": {"Si#2": 1.625}, "principal_axes": [{"axis": "-0.52 -0.60 -0.61", "force_constant_eV/Å²": 26.6, "own_wavenumber_cm⁻¹": 617, "quartiles_cm⁻¹": [210, 780, 780]}, {"axis": "-0.69 -0.12 0.71", "force_constant_eV/Å²": 1.37, "own_wavenumber_cm⁻¹": 140, "quartiles_cm⁻¹": [60, 60, 180]}, {"axis": "0.50 -0.79 0.35", "force_constant_eV/Å²": 1.33, "own_wavenumber_cm⁻¹": 138, "quartiles_cm⁻¹": [60, 60, 170]}]}], "bonds_by_method_with_64_sites_and_one_k_point_Å": {"F#1–Si#2": {"r²SCAN": 1.627, "HSE06": 1.621, "PBEsol": 1.651, "RPBE": 1.654}}, "host_crystal": {"primitive_cell_Å": ["0.0000 2.7221 -2.7221", "-2.7221 -2.7221 0.0000", "0.0000 2.7221 2.7221"], "supercell_matrices": {"216 sites": [[-3, -6, -3], [-3, 0, 3], [-3, 0, -3]], "64 sites": [[-2, -4, -2], [-2, 0, 2], [-2, 0, -2]]}}, "run_times": ["r²SCAN relaxation, force constants and local modes, in VASP, in the main cell (216 atoms): 8,111 s on 32 vCPUs (Intel Xeon).", "r²SCAN relaxation and displacements, in VASP, in the small cell (64 atoms): 960 s on 16 vCPUs (AMD EPYC).", "HSE06 relaxation and displacements, in VASP, in the small cell (64 atoms): 940 s on 32 vCPUs (AMD EPYC).", "PBEsol relaxation and displacements, in VASP, in the small cell (64 atoms): 317 s on 16 vCPUs (AMD EPYC).", "RPBE relaxation and displacements, in VASP, in the small cell (64 atoms): 383 s on 16 vCPUs (AMD EPYC).", "r²SCAN single point at another spin, in VASP, in the small cell, 2 runs (64 atoms): 62 to 75 s each on 16 vCPUs (AMD EPYC, Intel Xeon)."]}